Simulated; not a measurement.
{"series": "Diffusion of C along the (11-21)[1-100] symmetric tilt boundary of metals", "what_changes": "the host", "about": "These values are gathered from the members' own records, and the series may have further members that aren't given here. A pair of members is compared in the methods that have both. The methods disagree on it if two put it in opposite orders, each by more than any stated margin, and it's otherwise too close to tell if one is within that margin. Signs are counted likewise. A percentage is null where the mean size is within the margin. Agreement between methods doesn't show that they're right.", "quantities": [{"quantity": "activation energy in the easiest direction, in eV", "methods_and_checks": [{"for": ["Co (hcp)"], "about": "Each activation energy counts from the lowest state in its own cell, so a boundary that binds the mover can have a higher one than the crystal and still carry more. H, B, C, N and O were made to travel only as interstitials. This sort missed its lab check, of activation energies in metals. Differences between guests in one metal were off by 0.41 eV, or 148% of their measured size. Differences between metals' self-diffusion were off by 0.50 eV, or 54% of their measured size. Most guests' measurements are of the triple product, which includes segregation, and were compared with the route's top over the guest in the perfect crystal. The median of three of our higher-energy boundaries stood for a polycrystal. Each was taken in its easiest direction, though a real polycrystal needs the harder ones too."}, {"for": ["Ru (hcp)"], "about": "r²SCAN forms and saddles in the DFT code, from a learned potential's search, with the other methods as single points on those structures, scaled to their own lattices. They're at 0 K, with one defect in a small periodic cell. Each activation energy counts from the lowest state in its own cell, so a boundary that binds the mover can have a higher one than the crystal and still carry more. H, B, C, N and O were made to travel only as interstitials. This sort missed its lab check, of activation energies in metals. Differences between guests in one metal were off by 0.41 eV, or 148% of their measured size. Differences between metals' self-diffusion were off by 0.50 eV, or 54% of their measured size. Most guests' measurements are of the triple product, which includes segregation, and were compared with the route's top over the guest in the perfect crystal. The median of three of our higher-energy boundaries stood for a polycrystal. Each was taken in its easiest direction, though a real polycrystal needs the harder ones too."}], "members": [{"member": "Co (hcp)"}, {"member": "Ru (hcp)", "r²SCAN": 1.09, "PBEsol": 1.23, "RPBE": 1.04}]}, {"quantity": "segregation energy of the lowest state, in eV (negative where it's bound)", "methods_and_checks": [{"for": ["Co (hcp)"], "about": "Each activation energy counts from the lowest state in its own cell, so a boundary that binds the mover can have a higher one than the crystal and still carry more. H, B, C, N and O were made to travel only as interstitials. This sort missed its lab check, of activation energies in metals. Differences between guests in one metal were off by 0.41 eV, or 148% of their measured size. Differences between metals' self-diffusion were off by 0.50 eV, or 54% of their measured size. Most guests' measurements are of the triple product, which includes segregation, and were compared with the route's top over the guest in the perfect crystal. The median of three of our higher-energy boundaries stood for a polycrystal. Each was taken in its easiest direction, though a real polycrystal needs the harder ones too."}, {"for": ["Ru (hcp)"], "about": "r²SCAN forms and saddles in the DFT code, from a learned potential's search, with the other methods as single points on those structures, scaled to their own lattices. They're at 0 K, with one defect in a small periodic cell. Each activation energy counts from the lowest state in its own cell, so a boundary that binds the mover can have a higher one than the crystal and still carry more. H, B, C, N and O were made to travel only as interstitials. This sort missed its lab check, of activation energies in metals. Differences between guests in one metal were off by 0.41 eV, or 148% of their measured size. Differences between metals' self-diffusion were off by 0.50 eV, or 54% of their measured size. Most guests' measurements are of the triple product, which includes segregation, and were compared with the route's top over the guest in the perfect crystal. The median of three of our higher-energy boundaries stood for a polycrystal. Each was taken in its easiest direction, though a real polycrystal needs the harder ones too."}], "members": [{"member": "Co (hcp)"}, {"member": "Ru (hcp)", "r²SCAN": -0.34, "PBEsol": -0.32, "RPBE": -0.3}]}, {"quantity": "activation energy in the easiest direction less the perfect crystal's, in eV", "methods_and_checks": [{"for": ["Co (hcp)"], "about": "Each activation energy counts from the lowest state in its own cell, so a boundary that binds the mover can have a higher one than the crystal and still carry more. H, B, C, N and O were made to travel only as interstitials. This sort missed its lab check, of activation energies in metals. Differences between guests in one metal were off by 0.41 eV, or 148% of their measured size. Differences between metals' self-diffusion were off by 0.50 eV, or 54% of their measured size. Most guests' measurements are of the triple product, which includes segregation, and were compared with the route's top over the guest in the perfect crystal. The median of three of our higher-energy boundaries stood for a polycrystal. Each was taken in its easiest direction, though a real polycrystal needs the harder ones too."}, {"for": ["Ru (hcp)"], "about": "r²SCAN forms and saddles in the DFT code, from a learned potential's search, with the other methods as single points on those structures, scaled to their own lattices. They're at 0 K, with one defect in a small periodic cell. Each activation energy counts from the lowest state in its own cell, so a boundary that binds the mover can have a higher one than the crystal and still carry more. H, B, C, N and O were made to travel only as interstitials. This sort missed its lab check, of activation energies in metals. Differences between guests in one metal were off by 0.41 eV, or 148% of their measured size. Differences between metals' self-diffusion were off by 0.50 eV, or 54% of their measured size. Most guests' measurements are of the triple product, which includes segregation, and were compared with the route's top over the guest in the perfect crystal. The median of three of our higher-energy boundaries stood for a polycrystal. Each was taken in its easiest direction, though a real polycrystal needs the harder ones too."}], "members": [{"member": "Co (hcp)"}, {"member": "Ru (hcp)", "r²SCAN": -0.37, "PBEsol": -0.35, "RPBE": -0.35}]}, {"quantity": "activation energy of that mover's dilute flux in the easiest direction less the perfect crystal's, in eV (with the segregation energy counted)", "methods_and_checks": [{"for": ["Co (hcp)"], "about": "Each activation energy counts from the lowest state in its own cell, so a boundary that binds the mover can have a higher one than the crystal and still carry more. H, B, C, N and O were made to travel only as interstitials. This sort missed its lab check, of activation energies in metals. Differences between guests in one metal were off by 0.41 eV, or 148% of their measured size. Differences between metals' self-diffusion were off by 0.50 eV, or 54% of their measured size. Most guests' measurements are of the triple product, which includes segregation, and were compared with the route's top over the guest in the perfect crystal. The median of three of our higher-energy boundaries stood for a polycrystal. Each was taken in its easiest direction, though a real polycrystal needs the harder ones too."}, {"for": ["Ru (hcp)"], "about": "r²SCAN forms and saddles in the DFT code, from a learned potential's search, with the other methods as single points on those structures, scaled to their own lattices. They're at 0 K, with one defect in a small periodic cell. Each activation energy counts from the lowest state in its own cell, so a boundary that binds the mover can have a higher one than the crystal and still carry more. H, B, C, N and O were made to travel only as interstitials. This sort missed its lab check, of activation energies in metals. Differences between guests in one metal were off by 0.41 eV, or 148% of their measured size. Differences between metals' self-diffusion were off by 0.50 eV, or 54% of their measured size. Most guests' measurements are of the triple product, which includes segregation, and were compared with the route's top over the guest in the perfect crystal. The median of three of our higher-energy boundaries stood for a polycrystal. Each was taken in its easiest direction, though a real polycrystal needs the harder ones too."}], "members": [{"member": "Co (hcp)"}, {"member": "Ru (hcp)", "r²SCAN": -0.7, "PBEsol": -0.68, "RPBE": -0.65}]}]}